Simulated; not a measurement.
{"formula": "CaAu5In2", "space_group": "Immm", "property": "plasma frequency and Fermi velocity", "method": {"name": "r²SCAN", "program": "The DFT code and BoltzTraP2 26.3.1", "known_error": "In our tests on 28 metals, its plasma frequencies missed the measured ones by 13% in the median and were mostly too high, most of all in the magnets Fe and FeSn, at 1.7 and 2.6 times the measured."}, "notes": ["BoltzTraP2 interpolated the bands from 1455 irreducible k-points. The sums over the Fermi surface are at 300 K, without spin–orbit coupling. The plasma frequency is Drude's, unscreened. All electrons are taken to have one mean free path λ, which isn't calculated. Correlations that make electrons heavier are left out."], "structure": {"cell": {"a": 4.166, "b": 6.61, "c": 12.637}, "sites": [["Ca", "2a", 0, 0, 0], ["Au", "2d", 0.5, 0, 0.5], ["Au", "8l", 0, 0.22, 0.3861], ["In", "4j", 0.5, 0, 0.2699]], "relaxed_in": "r²SCAN", "starting_structure": "a guess, made by putting other elements into a known structure and scaling its cell"}, "values": {"plasma_frequency_eV": 5.5, "rms_fermi_velocity_1e5_m_per_s": 8.84, "resistivity_times_mean_free_path_1e-16_ohm_m2": 15.1, "lowest_plasma_frequency_eV": 4.94, "highest_plasma_frequency_eV": 5.83, "resistivity_times_mean_free_path_along_best_axis_1e-16_ohm_m2": 14.4, "resistivity_times_mean_free_path_along_worst_axis_1e-16_ohm_m2": 16.9}, "ground_state": {"method": "r²SCAN", "program": "dft", "energy_above_hull_meV_per_atom": 58, "magnetic_order": "none"}, "notes_on_the_results": {"notes": ["The plasma frequency is 5.83 eV along c, 5.69 along b and 4.94 along a, with a root mean square of 5.50. On their own k-mesh, these sums have 0.32 states per eV and atom at the Fermi level.", "The resistivity times λ is 14.4 × 10⁻¹⁶ Ω m² along b, 14.4 along c and 16.9 along a, with a harmonic mean of 15.1."]}, "run_times": {"this_property": ["r²SCAN single point with band energies (8 atoms, 240 k-points, bands at 77 k-points): 17 s on 4 vCPUs (AMD EPYC).", "r²SCAN single point with band energies, 7 runs (8 atoms, 240 k-points): from 13 s (bands at 210 k-points) to 19 s (bands at 727 k-points) on 16 vCPUs, summing to 2.0 min.", "BoltzTraP2, band interpolation and Boltzmann transport, 4 runs (8 atoms, 6 bands): from 10 s (77 irreducible k-points) to 31 s (1,455 irreducible k-points) on 4 vCPUs (AMD EPYC), summing to 64 s.", "Together these used 37 vCPU-minutes."]}}